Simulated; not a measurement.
{"series": "Adsorption of ammonia and the primary amines, RNH2, on Si(100)-(2×1), with one OH and one H on each dimer, and every OH on the same side of the row, beyond DFT", "what_changes": "the group R", "about": "These values are gathered from the members' own records, and the series may have further members that aren't given here. A pair of members is compared in the methods that have both. The methods disagree on it if two put it in opposite orders, each by more than any stated margin, and it's otherwise too close to tell if one is within that margin. Signs are counted likewise. A percentage is null where the mean size is within the margin. Agreement between methods doesn't show that they're right.", "quantities": [{"quantity": "adsorption energy, in eV", "methods_and_checks": ["Plane-wave PAW DFT, with one adsorbate in a periodic slab's cell. A learned potential proposed the poses, r²SCAN+rVV10 relaxed the best, and the other functionals took its lowest structure, which they relaxed again on metals and left as it was elsewhere, so another form may be lower in them. Each value is for the lowest structure found in which the adsorbate stays whole, counted from the clean slab and the free adsorbate, and is negative for binding. A member that reacted in every start, or in effect in its lowest structure, is missing. Reactions weren't searched for and no barrier was calculated, so a member with no remark on a lower product may be only metastable too. Members can also differ in their cell, as each one's coverage shows, and unlike surfaces in their slab's thickness and in how fully they're ended. The methods beyond DFT are single points on r²SCAN+rVV10's structures. The RPA takes the whole slab and PBEsol's orbitals, and rSE adds renormalised single excitations. A CCSD(T)-corrected value is RPA+rSE's on the slab, or failing that r²SCAN+rVV10's, plus CCSD(T)'s difference from it on a capped cluster."], "members": [{"member": "NH3", "note": "0.8 per nm²; hydrogen-bonded; counted from a metastable form of the clean slab; in r²SCAN+rVV10 its class is unchecked against measurements; in CCSD(T) its class is unchecked against measurements", "CCSD(T)-corrected": -0.65, "RPA+rSE": -0.7, "RPA": -0.56, "r²SCAN+rVV10": -0.72, "rev-vdW-DF2": -0.7, "RPBE-D3": -0.66, "HSE06-D3": -0.71, "ωB97M-V": -0.63}, {"member": "MeNH2", "note": "0.8 per nm²; hydrogen-bonded; counted from a metastable form of the clean slab; in r²SCAN+rVV10 its class is unchecked against measurements; in CCSD(T) its class is unchecked against measurements", "CCSD(T)-corrected": -0.74, "RPA+rSE": -0.79, "RPA": -0.64, "r²SCAN+rVV10": -0.81, "rev-vdW-DF2": -0.8, "RPBE-D3": -0.76, "HSE06-D3": -0.8, "ωB97M-V": -0.72}, {"member": "aniline", "note": "0.8 per nm²; hydrogen-bonded; counted from a metastable form of the clean slab; in r²SCAN+rVV10 its class is unchecked against measurements; in CCSD(T) its class is unchecked against measurements", "CCSD(T)-corrected": -0.75, "RPA+rSE": -0.78, "RPA": -0.67, "r²SCAN+rVV10": -0.77, "rev-vdW-DF2": -0.76, "RPBE-D3": -0.74, "HSE06-D3": -0.84, "ωB97M-V": -0.78}], "agreement": {"margin": 0.05, "all methods": {"on_each_member's_sign": {"agree": 3, "disagree": 0}, "on_each_pair's_order": {"agree": 1, "disagree": 0, "too_close_to_tell": 2}}, "RPA+rSE against CCSD(T)-corrected": {"on_each_member's_sign": {"agree": 3, "disagree": 0}, "on_each_pair's_order": {"agree": 2, "disagree": 0, "too_close_to_tell": 1}, "mean_difference": -0.0433, "mean_absolute_difference_as_percent_of_the_mean_size": 6.1, "mean_absolute_difference_in_changes_between_members_as_percent_of_their_mean_size": 20.0}, "RPA against CCSD(T)-corrected": {"on_each_member's_sign": {"agree": 3, "disagree": 0}, "on_each_pair's_order": {"agree": 2, "disagree": 0, "too_close_to_tell": 1}, "mean_difference": 0.09, "mean_absolute_difference_as_percent_of_the_mean_size": 12.6, "mean_absolute_difference_in_changes_between_members_as_percent_of_their_mean_size": 20.0}, "r²SCAN+rVV10 against CCSD(T)-corrected": {"on_each_member's_sign": {"agree": 3, "disagree": 0}, "on_each_pair's_order": {"agree": 1, "disagree": 0, "too_close_to_tell": 2}, "mean_difference": -0.0533, "mean_absolute_difference_as_percent_of_the_mean_size": 7.5, "mean_absolute_difference_in_changes_between_members_as_percent_of_their_mean_size": 50.0}, "rev-vdW-DF2 against CCSD(T)-corrected": {"on_each_member's_sign": {"agree": 3, "disagree": 0}, "on_each_pair's_order": {"agree": 2, "disagree": 0, "too_close_to_tell": 1}, "mean_difference": -0.04, "mean_absolute_difference_as_percent_of_the_mean_size": 5.6, "mean_absolute_difference_in_changes_between_members_as_percent_of_their_mean_size": 50.0}, "RPBE-D3 against CCSD(T)-corrected": {"on_each_member's_sign": {"agree": 3, "disagree": 0}, "on_each_pair's_order": {"agree": 2, "disagree": 0, "too_close_to_tell": 1}, "mean_difference": -0.00667, "mean_absolute_difference_as_percent_of_the_mean_size": 1.9, "mean_absolute_difference_in_changes_between_members_as_percent_of_their_mean_size": 30.0}, "HSE06-D3 against CCSD(T)-corrected": {"on_each_member's_sign": {"agree": 3, "disagree": 0}, "on_each_pair's_order": {"agree": 2, "disagree": 0, "too_close_to_tell": 1}, "mean_difference": -0.07, "mean_absolute_difference_as_percent_of_the_mean_size": 9.8, "mean_absolute_difference_in_changes_between_members_as_percent_of_their_mean_size": 30.0}, "ωB97M-V against CCSD(T)-corrected": {"on_each_member's_sign": {"agree": 3, "disagree": 0}, "on_each_pair's_order": {"agree": 2, "disagree": 0, "too_close_to_tell": 1}, "mean_difference": 0.00333, "mean_absolute_difference_as_percent_of_the_mean_size": 3.3, "mean_absolute_difference_in_changes_between_members_as_percent_of_their_mean_size": 50.0}}}]}